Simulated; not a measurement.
{"formula": "Fr2LiTlCl6", "space_group": "Fm-3m", "property": "band gap", "method": {"name": "HSE06, without phonons or spin–orbit coupling, but for the values that name the coupling", "program": "dft", "known_error": "In our tests on 150 semiconductors to which it gave 1 to 4 eV, HSE06 missed the measured gap by 0.3 eV on average, and was up to about 1 eV too narrow in ionic ones."}, "notes": ["The change that spin–orbit coupling makes to the gap is from HSE06 made self-consistent with it.", "The remaining notes are on the crystal's structure and ground state.", "Nearly all the compounds of Fr from which the hull is built are copies of like elements' compounds, so a missing competing phase is likelier than usual."], "values": {"band_gap_eV": 2.86, "gap_type": "direct", "valence_top_at": "Γ", "conduction_bottom_at": "Γ", "least_direct_gap_eV": 2.86, "band_gap_with_spin_orbit_eV": 2.84, "least_direct_gap_with_spin_orbit_eV": 2.84}, "structure": {"cell": {"a": 10.416}, "sites": [["Fr", "8c", 0.25, 0.25, 0.25], ["Li", "4a", 0, 0, 0], ["Tl", "4b", 0.5, 0.5, 0.5], ["Cl", "24e", 0.2499, 0, 0]], "relaxed_in": "r²SCAN+rVV10", "starting_structure": "a guess, made by putting other elements into another crystal's structure, with its cell estimated from like compounds, by learned potentials and a fit to DFT's volumes"}, "ground_state": {"method": "r²SCAN+rVV10", "program": "dft", "energy_above_hull_meV_per_atom": 0, "band_gap_eV": 2.03, "band_gap_with_spin_orbit_eV": 2.02, "magnetic_order": "none"}, "run_times": {"this_property": ["HSE06 single point with band energies (10 atoms, 3×3×3 k-mesh, bands at 3 k-points): 13 s on 16 vCPUs (Intel Xeon).", "HSE06 single point (10 atoms, 16 k-points): 9 s on 16 vCPUs (Intel Xeon).", "HSE06+SOC single point (10 atoms, 16 k-points): 44 s on 32 vCPUs (Intel Xeon).", "Together these used 29 vCPU-minutes."]}}